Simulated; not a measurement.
{"material": "F-43m BAs(111)B on Fd-3m Ge(111)", "family": "junctions of semiconductors and insulators", "design": {"substrate": "Ge", "film": "BAs", "fit": 1}, "method": "One abrupt interface between two stoichiometric slabs in vacuum, at 0 K, with the film strained to the substrate. Indices are on the axes of each space group's standard setting. Each crystal was relaxed beforehand in r²SCAN+rVV10 in VASP. The learned potential PET-MAD ranked its faces and endings, and with D3 chose the arrangement, and but for magnetic metals and some other magnets set the film's thinning and inner displacements and each slab's far face, which DFT holds as they are. r²SCAN+rVV10 in our DFT code (PAW, 480 eV, dipole correction) relaxed up to 6 Å on each side of the interface, and the same atoms of each slab alone, for up to three pairs of endings. The values are those of the pair with the highest work of separation less the cost of its two cuts, which is the potential's less what the bare slabs gain in DFT. Band edges are those of the unstrained bulk crystals in HSE06, plus any spin–orbit shift from r²SCAN in VASP, lined up by the atoms' potentials in each slab's middle, and followed to the interface along any field there.", "check_against_measurements": {"summary": "The valence offsets were compared with published measurements on 103 pairs, whatever face was measured, and the conduction offsets on 40, many of them derived from measured gaps. They were 0.91 and 0.93 eV off (root mean square). Half of the valence offsets were within 0.38 eV, but 19 missed by over 1 eV, and the worst by 3.9 eV. Sorted afterwards, those with a face that is said to be made neutral by a partly filled plane, or with a warning of a field, did no better than predicting no change, and those with a gap of over 6 eV were about 1.2 eV off. The work and the dipole are unchecked. About a fifth of the library was added after this comparison: most of its magnets, ordered alloys and semimetals, every crystal of over 24 atoms, and those with Pr, Nd or a noble gas.", "properties": {"valence offset": {"bar": "missed, with a mean error in a change of 0.92 eV, against a bar of 0.35 and 1.76 for predicting no change", "least_change_taken_as_resolved": "0.95 eV"}, "conduction offset": {"bar": "missed, with a mean error in a change of 0.70 eV, against a bar of 0.35 and 1.42 for predicting no change", "least_change_taken_as_resolved": "0.95 eV"}}}, "known_limit": "Our DFT code often warns that a k-mesh, which is shifted off Γ, lacks the crystal's symmetry. For 107 bulk crystals with that warning, the HSE06 gaps were within 0.1 eV of VASP's. Its effect on the slabs is untested.", "warnings": ["Nothing tests how far the two crystals would react in time, or whether this interface could be grown. Other faces, endings or oxygen contents can give very different values."], "caution": "Some of these results are doubtful; see the notes after them.", "substrate": {"formula": "Ge", "space_group": "Fd-3m", "lattice_lengths_A": [5.658, 5.658, 5.658], "face": "(111)", "cells_in_the_ending": 1, "outer_planes_before_relaxing": "Ge, Ge at 0.8 Å", "hse06_gap_eV": 0.67, "r2scan_rvv10_gap_without_spin_orbit_coupling_eV": 0.44, "spin_orbit_coupling_included": true, "bare_ionisation_energy_eV": 5.1, "bare_electron_affinity_eV": 4.43}, "film": {"formula": "BAs", "space_group": "F-43m", "lattice_lengths_A": [4.78, 4.78, 4.78], "face": "(111)B", "cells_in_the_ending": 4, "outer_planes_before_relaxing": "B, As₄ at 2.1 Å, B₄ at 2.8 Å", "on_the_relaxed_bare_face": "each element's outermost atom lies at a depth of 0.0 Å for B and 0.5 Å for As", "note": "The lattice lengths are the unstrained crystal's, and the bare levels the strained film's.", "hse06_gap_eV": 1.75, "r2scan_rvv10_gap_without_spin_orbit_coupling_eV": 1.34, "spin_orbit_coupling_included": true, "bare_ionisation_energy_eV": 5.49, "bare_electron_affinity_eV": 3.73}, "fit": "4 cells of BAs(111)B on 3 of Ge(111), with [1-10] along [1-21], in 41.6 Å² and 109 atoms; the film is strained by +2.5% and +2.5% in the plane and −0.5% along its normal", "values": {"valence_offset_eV": -0.5, "conduction_offset_eV": 0.58, "work_of_separation_J_per_m2": 1.84, "shortest_distance_across_A": 2.02, "interface_dipole_eV": -0.12, "alignment": "straddling (type I), with the lower conduction edge in Ge and the higher valence edge in Ge"}, "standard_errors": {}, "definitions": {"valence_offset_eV": "The film's valence edge less the substrate's.", "conduction_offset_eV": "The film's conduction edge less the substrate's.", "work_of_separation_J_per_m2": "The energy to part the interface into two relaxed slabs, with the film still strained.", "shortest_distance_across_A": "The shortest distance between an atom of the substrate and one of the film.", "interface_dipole_eV": "How far joining raises the film's levels against the substrate's, from where a common vacuum level puts them."}, "search": ["the learned potential PET-MAD, with D3's dispersion, relaxed 32 placings of 2 pairs of endings, and has a work of separation of 1.84 J/m² for this one", "Ge ends, before relaxing and in one cell of its face, in Ge, Ge at 0.8 Å", "BAs(111)B is made neutral by a partly filled outer plane, and ends, before relaxing and in 4 cells of its face, in B, As₄ at 2.1 Å, B₄ at 2.8 Å", "the far face of Ge, away from the interface, is capped with hydrogen, which the count of atoms includes"], "other_endings": ["in the same DFT with BAs ending in As₃, B₄ at 0.7 Å, As₄ at 2.8 Å, which ranks 0.13 J/m² behind: valence offset −0.77 eV, conduction offset +0.31 eV, dipole +0.20 eV and work of separation 1.70 J/m², with a bare ionisation energy of 6.07 eV for BAs and As–Ge nearest across (its joined cell's furthest atom, of B, moved 0.93 Å; less sure, for next to no gap in the joined cell and states deep in a bare slab's gap)"], "bonding": "shortest distance across 2.02 Å (B–Ge, the film's atom first); contacts within 1.17 times their covalent radii and 0.7 Å of both atoms' shortest: B–Ge 7.2 per nm² at 2.02–2.14 Å, As–Ge 7.2 per nm² at 2.50–2.58 Å", "structure": {"cell_A": [[0.0, 6.93, 0.0], [-6.001, -3.465, 0.0], [0.0, 0.0, 57.6]], "symbols": "Ge Ge Ge Ge Ge Ge Ge Ge Ge Ge Ge Ge Ge Ge H Ge Ge Ge Ge Ge Ge Ge Ge Ge Ge Ge Ge Ge Ge H Ge Ge Ge Ge Ge Ge Ge Ge Ge Ge Ge Ge Ge Ge H B B B As As As As B B B B As As As As B B B B As As As As B B B B As As As As B B B B As As As As B B B B As As As As B B B B As As As As B B B B As As As As B", "substrate_atoms": 45, "positions_from_the_learned_potential_A": [[-1.99, 1.16, 8.39], [-3.99, 2.31, 9.17], [-3.99, 2.31, 11.61], [-3.99, 0.0, 12.43], [-4.0, 0.0, 14.88], [-2.0, 1.15, 15.7], [-2.0, 1.15, 18.15], [-4.0, 2.31, 18.97], [-4.0, 2.31, 21.42], [-4.0, 0.0, 22.23], [-4.0, -0.02, 24.66], [-2.0, 1.12, 25.5], [-1.98, 0.91, 27.93], [-3.72, 2.09, 29.05], [-1.99, 1.16, 6.85], [-3.99, 4.62, 8.39], [-5.99, -1.15, 9.17], [-5.99, -1.15, 11.61], [-5.99, 3.47, 12.43], [0.0, 0.0, 14.88], [-4.0, -2.31, 15.7], [-4.0, -2.31, 18.15], [-6.0, -1.15, 18.97], [-6.0, -1.15, 21.42], [0.0, 0.0, 22.23], [-5.99, -3.46, 24.67], [-4.03, -2.29, 25.56], [-4.39, -2.09, 27.95], [-0.32, 2.49, 28.79], [-3.99, 4.62, 6.85], [-5.99, 1.16, 8.39], [-1.99, 5.78, 9.17], [-1.99, 5.78, 11.61], [-1.99, 3.47, 12.43], [-2.0, 3.46, 14.88], [-0.0, 4.62, 15.7], [-0.0, 4.62, 18.15], [-2.0, 5.77, 18.97], [-2.0, 5.77, 21.42], [-2.0, 3.46, 22.23], [-2.01, 3.46, 24.74], [-5.97, 1.17, 25.49], [-5.77, 1.25, 27.92], [-1.66, 5.62, 29.03], [-5.99, 1.16, 6.85], [-4.67, -0.86, 50.75], [-4.67, 2.77, 50.75], [-1.8, 4.42, 50.75], [-2.66, 2.6, 50.63], [-2.66, -0.69, 50.63], [-5.82, -2.51, 50.63], [-5.72, 0.96, 50.56], [-2.71, -0.77, 48.47], [-2.71, 2.68, 48.47], [-5.71, 0.96, 48.42], [-5.71, -2.51, 48.48], [-0.71, 2.69, 47.79], [-0.71, 6.16, 47.79], [-3.71, 4.42, 47.79], [-3.7, 0.96, 47.79], [-0.71, 6.15, 45.72], [-0.71, 2.69, 45.72], [-3.71, 0.96, 45.72], [-3.71, 4.42, 45.72], [-4.71, -0.78, 45.05], [-4.71, 2.69, 45.05], [-1.71, 4.42, 45.05], [-1.71, 0.96, 45.05], [-4.71, 2.69, 42.98], [-4.71, -0.78, 42.98], [-1.71, 0.96, 42.98], [-1.71, 4.42, 42.98], [-2.71, -0.78, 42.3], [-2.71, 2.69, 42.3], [-5.71, 0.96, 42.3], [-5.71, -2.51, 42.3], [-2.71, 2.69, 40.23], [-2.71, -0.78, 40.23], [-5.71, -2.51, 40.23], [-5.71, 0.96, 40.23], [-0.71, 6.15, 39.56], [-0.71, 2.69, 39.56], [-3.71, 0.96, 39.56], [-3.71, 4.42, 39.56], [-0.71, 2.69, 37.48], [-0.71, 6.15, 37.48], [-3.71, 4.42, 37.48], [-3.71, 0.96, 37.48], [-4.71, 2.69, 36.81], [-4.71, -0.78, 36.81], [-1.71, 0.96, 36.81], [-1.71, 4.42, 36.81], [-4.72, -0.78, 34.74], [-4.7, 2.68, 34.74], [-1.71, 4.43, 34.75], [-1.7, 0.95, 34.75], [-2.68, 2.69, 34.1], [-2.73, -0.76, 34.09], [-5.71, -2.53, 34.06], [-5.72, 0.95, 34.06], [-2.73, -0.76, 32.03], [-2.68, 2.69, 32.05], [-5.71, 0.96, 31.98], [-5.7, -2.54, 31.96], [-0.66, 2.66, 31.31], [-0.76, 6.13, 31.33], [-3.68, 4.42, 31.37], [-3.72, 1.02, 31.35], [-3.23, 4.18, 29.4]], "relaxed_positions_A": [[-1.99, 1.16, 8.39], [-3.99, 2.31, 9.17], [-3.99, 2.31, 11.61], [-3.99, 0.0, 12.43], [-4.0, 0.0, 14.88], [-2.0, 1.15, 15.7], [-2.0, 1.15, 18.15], [-4.0, 2.31, 18.97], [-4.0, 2.31, 21.42], [-4.0, 0.0, 22.23], [-3.99, -0.04, 24.64], [-2.01, 1.09, 25.49], [-2.16, 0.74, 27.9], [-3.74, 2.16, 28.98], [-1.99, 1.16, 6.85], [-3.99, 4.62, 8.39], [-5.99, -1.15, 9.17], [-5.99, -1.15, 11.61], [-5.99, 3.47, 12.43], [0.0, 0.0, 14.88], [-4.0, -2.31, 15.7], [-4.0, -2.31, 18.15], [-6.0, -1.15, 18.97], [-6.0, -1.15, 21.42], [0.0, 0.0, 22.23], [-5.98, -3.47, 24.68], [-4.02, -2.29, 25.58], [-4.24, -1.65, 27.94], [-0.42, 2.46, 28.7], [-3.99, 4.62, 6.85], [-5.99, 1.16, 8.39], [-1.99, 5.78, 9.17], [-1.99, 5.78, 11.61], [-1.99, 3.47, 12.43], [-2.0, 3.46, 14.88], [0.0, 4.62, 15.7], [0.0, 4.62, 18.15], [-2.0, 5.77, 18.97], [-2.0, 5.77, 21.42], [-2.0, 3.46, 22.23], [-2.01, 3.45, 24.75], [-5.96, 1.15, 25.46], [-5.76, 1.23, 27.88], [-1.62, 5.55, 29.04], [-5.99, 1.16, 6.85], [-4.69, -0.8, 50.74], [-4.69, 2.82, 50.74], [-1.83, 4.48, 50.74], [-2.69, 2.66, 50.61], [-2.69, -0.63, 50.61], [-5.85, -2.45, 50.62], [-5.74, 1.01, 50.54], [-2.73, -0.72, 48.46], [-2.73, 2.74, 48.46], [-5.73, 1.01, 48.4], [-5.74, -2.45, 48.46], [-0.74, 2.74, 47.77], [-0.74, 6.21, 47.77], [-3.74, 4.48, 47.77], [-3.73, 1.01, 47.77], [-0.73, 6.21, 45.71], [-0.73, 2.74, 45.71], [-3.73, 1.01, 45.71], [-3.73, 4.48, 45.71], [-4.73, -0.72, 45.04], [-4.73, 2.74, 45.04], [-1.73, 4.48, 45.04], [-1.73, 1.01, 45.04], [-4.73, 2.74, 42.96], [-4.73, -0.72, 42.96], [-1.73, 1.01, 42.96], [-1.73, 4.48, 42.96], [-2.73, -0.72, 42.29], [-2.73, 2.74, 42.29], [-5.73, 1.01, 42.29], [-5.73, -2.45, 42.29], [-2.73, 2.74, 40.21], [-2.73, -0.72, 40.21], [-5.73, -2.45, 40.21], [-5.73, 1.01, 40.21], [-0.73, 6.21, 39.54], [-0.73, 2.74, 39.54], [-3.73, 1.01, 39.54], [-3.73, 4.48, 39.54], [-0.73, 2.74, 37.47], [-0.73, 6.21, 37.47], [-3.73, 4.48, 37.47], [-3.73, 1.01, 37.47], [-4.73, 2.74, 36.79], [-4.73, -0.72, 36.79], [-1.73, 1.01, 36.79], [-1.73, 4.48, 36.79], [-4.75, -0.72, 34.72], [-4.73, 2.74, 34.72], [-1.74, 4.5, 34.73], [-1.73, 1.02, 34.73], [-2.71, 2.75, 34.07], [-2.76, -0.69, 34.06], [-5.74, -2.46, 34.04], [-5.74, 1.01, 34.05], [-2.76, -0.69, 31.99], [-2.71, 2.77, 32.02], [-5.75, 1.02, 31.97], [-5.73, -2.46, 31.95], [-0.69, 2.72, 31.26], [-0.78, 6.19, 31.31], [-3.71, 4.48, 31.33], [-3.75, 1.1, 31.29], [-3.25, 4.21, 29.35]], "largest_force_eV_per_A": 0.045}, "notes_on_the_results": {"warnings": ["Alone, the slab of Ge has states deep in its gap, as a face that isn't fully reconstructed does. Its bare levels, the dipole and the work may therefore be far from a real surface's, and so may the line-up where the crystals hardly bond.", "Alone, the slab of BAs has states deep in its gap, as a face that isn't fully reconstructed does. Its bare levels, the dipole and the work may therefore be far from a real surface's, and so may the line-up where the crystals hardly bond.", "The joined cell has next to no gap in r²SCAN, so the offsets depend on how the states there are filled.", "Alone, the slab of BAs has rearranged, moving an atom of B by 2.4 Å. Its bare levels are that slab's, and the work is measured against it."]}, "run_times": ["structure search with the learned potential PET-MAD and D3 (109 atoms): 278 s on 16 vCPUs (AMD EPYC).", "r²SCAN+rVV10 potentials and edges of a bulk crystal in our DFT code, 2 runs (2 atoms): 3 to 4 s each on 16 vCPUs (AMD EPYC).", "HSE06 band edges of a bulk crystal in our DFT code, 2 runs (2 atoms): 4 to 8 s each on 16 vCPUs (AMD EPYC, Intel Xeon).", "r²SCAN+rVV10 relaxation of a slab in our DFT code, 5 runs (45 to 109 atoms): 127 to 1,197 s each on 16 vCPUs (AMD EPYC, Intel Xeon).", "r²SCAN+rVV10 single point of a slab in our DFT code, 5 runs (45 to 109 atoms): 28 to 180 s each on 16 vCPUs (AMD EPYC)."]}